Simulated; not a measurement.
{"material": "I4/mmm Sr₄As₂O(001) on R-3c AlF₃(01-12)", "family": "junctions of semiconductors and insulators", "design": {"substrate": "AlF3", "film": "Sr4As2O", "fit": 1}, "method": "One abrupt interface between two stoichiometric slabs in vacuum, at 0 K, with the film strained to the substrate. Indices are on the axes of each space group's standard setting. Each crystal was relaxed beforehand in r²SCAN+rVV10 in VASP. The learned potential PET-MAD ranked its faces and endings, and with D3 chose the arrangement, and but for magnetic metals and some other magnets set the film's thinning and inner displacements and each slab's far face, which DFT holds as they are. r²SCAN+rVV10 in our DFT code (PAW, 480 eV, dipole correction) relaxed up to 6 Å on each side of the interface, and the same atoms of each slab alone, for up to three pairs of endings. The values are those of the pair with the highest work of separation less the cost of its two cuts, which is the potential's less what the bare slabs gain in DFT. Band edges are those of the unstrained bulk crystals in HSE06, plus any spin–orbit shift from r²SCAN in VASP, lined up by the atoms' potentials in each slab's middle, and followed to the interface along any field there.", "check_against_measurements": {"summary": "The valence offsets were compared with published measurements on 103 pairs, whatever face was measured, and the conduction offsets on 40, many of them derived from measured gaps. They were 0.91 and 0.93 eV off (root mean square). Half of the valence offsets were within 0.38 eV, but 19 missed by over 1 eV, and the worst by 3.9 eV. Sorted afterwards, those with a face that is said to be made neutral by a partly filled plane, or with a warning of a field, did no better than predicting no change, and those with a gap of over 6 eV were about 1.2 eV off. The work and the dipole are unchecked. About a fifth of the library was added after this comparison: most of its magnets, ordered alloys and semimetals, every crystal of over 24 atoms, and those with Pr, Nd or a noble gas.", "properties": {"valence offset": {"bar": "missed, with a mean error in a change of 0.92 eV, against a bar of 0.35 and 1.76 for predicting no change", "least_change_taken_as_resolved": "0.95 eV"}, "conduction offset": {"bar": "missed, with a mean error in a change of 0.70 eV, against a bar of 0.35 and 1.42 for predicting no change", "least_change_taken_as_resolved": "0.95 eV"}}}, "known_limit": "Our DFT code often warns that a k-mesh, which is shifted off Γ, lacks the crystal's symmetry. For 107 bulk crystals with that warning, the HSE06 gaps were within 0.1 eV of VASP's. Its effect on the slabs is untested.", "warnings": ["Nothing tests how far the two crystals would react in time, or whether this interface could be grown. Other faces, endings or oxygen contents can give very different values."], "caution": "Some of these results are doubtful; see the notes after them.", "substrate": {"formula": "AlF3", "space_group": "R-3c", "lattice_lengths_A": [4.795, 4.795, 12.48], "face": "(01-12)", "cells_in_the_ending": 1, "outer_planes_before_relaxing": "F, F₂ at 1.4 Å, Al₂ at 1.7 Å, F₂ at 2.1 Å (the cut goes through a plane of F₂, and leaves it partly filled, with F)", "on_the_relaxed_bare_face": "each element's outermost atom lies at a depth of 0.0 Å for F and 1.6 Å for Al", "hse06_gap_eV": 10.75, "r2scan_rvv10_gap_without_spin_orbit_coupling_eV": 9.22, "spin_orbit_coupling_included": false, "bare_ionisation_energy_eV": 13.55, "bare_electron_affinity_eV": 2.8}, "film": {"formula": "Sr4As2O", "space_group": "I4/mmm", "lattice_lengths_A": [4.839, 4.839, 16.302], "face": "(001)", "cells_in_the_ending": 1, "outer_planes_before_relaxing": "Sr, As at 0.6 Å, Sr₂O at 2.8 Å", "on_the_relaxed_bare_face": "each element's outermost atom lies at a depth of 0.0 Å for Sr, 0.5 Å for As and 2.6 Å for O", "note": "The lattice lengths are the unstrained crystal's, and the bare levels the strained film's.", "hse06_gap_eV": 1.75, "r2scan_rvv10_gap_without_spin_orbit_coupling_eV": 1.52, "spin_orbit_coupling_included": true, "bare_ionisation_energy_eV": 3.8, "bare_electron_affinity_eV": 2.05}, "fit": "1 cell of Sr₄As₂O(001) on 1 of AlF₃(01-12), with [100] along [2-1-10], in 24.0 Å² and 69 atoms; the film is strained by +3.3% and −0.9% in the plane and −0.4% along its normal", "values": {"valence_offset_eV": 8.97, "conduction_offset_eV": -0.03, "work_of_separation_J_per_m2": 0.65, "shortest_distance_across_A": 2.36, "interface_dipole_eV": -0.78, "alignment": "between types I and II, as the two conduction edges are nearly level"}, "standard_errors": {}, "definitions": {"valence_offset_eV": "The film's valence edge less the substrate's.", "conduction_offset_eV": "The film's conduction edge less the substrate's.", "work_of_separation_J_per_m2": "The energy to part the interface into two relaxed slabs, with the film still strained.", "shortest_distance_across_A": "The shortest distance between an atom of the substrate and one of the film.", "interface_dipole_eV": "How far joining raises the film's levels against the substrate's, from where a common vacuum level puts them."}, "search": ["the learned potential PET-MAD, with D3's dispersion, relaxed 32 placings, and has a work of separation of 0.91 J/m² for this one", "AlF₃ ends, before relaxing and in one cell of its face, in F, F₂ at 1.4 Å, Al₂ at 1.7 Å, F₂ at 2.1 Å (the cut goes through a plane of F₂, and leaves it partly filled, with F)", "Sr₄As₂O ends, before relaxing and in one cell of its face, in Sr, As at 0.6 Å, Sr₂O at 2.8 Å"], "other_endings": [], "bonding": "shortest distance across 2.36 Å (Sr–F, the film's atom first); contacts within 1.17 times their covalent radii and 0.7 Å of both atoms' shortest: Sr–F 4.2 per nm² at 2.36 Å", "structure": {"cell_A": [[4.795, 0.0, 0.0], [0.0, 4.997, 0.0], [0.0, 0.0, 60.48]], "symbols": "F F F Al Al F F F F F F Al Al F F F F F F Al Al F F F F F F Al Al F F F F F F Al Al F F F F F F Al Al F F F Sr As Sr Sr O As Sr Sr As Sr Sr O As Sr Sr As Sr Sr O As Sr", "substrate_atoms": 48, "positions_from_the_learned_potential_A": [[4.31, 1.12, 7.69], [1.52, 2.05, 9.07], [1.11, 4.5, 9.01], [0.03, 0.99, 9.27], [2.39, 3.46, 9.62], [3.43, 4.88, 9.73], [3.85, 2.48, 9.78], [1.85, 3.39, 11.26], [0.47, 0.88, 11.12], [3.83, 4.3, 12.56], [3.35, 1.81, 12.56], [2.4, 3.29, 12.96], [0.01, 0.79, 12.88], [0.96, 2.27, 13.28], [1.44, 4.77, 13.28], [4.31, 0.69, 14.66], [2.88, 3.19, 14.66], [1.44, 1.61, 16.04], [0.96, 4.11, 16.04], [4.8, 0.59, 16.39], [2.4, 3.09, 16.39], [3.35, 4.57, 16.74], [3.84, 2.07, 16.74], [1.91, 2.99, 18.12], [0.48, 0.49, 18.12], [3.84, 3.91, 19.5], [3.35, 1.41, 19.5], [2.4, 2.89, 19.84], [4.8, 0.4, 19.84], [0.96, 1.88, 20.19], [1.44, 4.38, 20.19], [4.31, 0.3, 21.57], [2.88, 2.8, 21.57], [1.47, 1.2, 22.97], [0.97, 3.69, 22.99], [0.02, 0.19, 23.24], [2.42, 2.68, 23.3], [3.39, 4.16, 23.71], [3.86, 1.66, 23.7], [1.93, 2.58, 25.13], [0.59, 0.1, 24.98], [3.8, 3.58, 26.52], [3.37, 0.98, 26.52], [2.37, 2.49, 26.88], [0.04, 0.01, 26.6], [0.91, 1.41, 27.22], [1.32, 3.96, 27.24], [2.84, 2.42, 28.54], [2.79, 2.45, 52.79], [0.39, 4.93, 52.27], [2.78, 4.94, 50.1], [0.39, 2.44, 50.08], [2.79, 2.44, 50.2], [0.39, 4.94, 47.86], [2.79, 2.44, 47.25], [0.39, 4.94, 44.75], [2.79, 2.44, 44.14], [0.39, 2.44, 41.94], [2.79, 4.94, 41.94], [0.39, 4.94, 41.94], [2.78, 2.44, 39.74], [0.39, 4.94, 39.13], [2.79, 2.44, 36.63], [0.39, 4.94, 36.02], [2.78, 4.94, 33.81], [0.39, 2.44, 33.79], [2.79, 2.44, 33.9], [0.39, 4.94, 31.6], [2.78, 2.43, 30.97]], "relaxed_positions_A": [[4.31, 1.12, 7.69], [1.52, 2.05, 9.07], [1.11, 4.5, 9.01], [0.03, 0.99, 9.27], [2.39, 3.46, 9.62], [3.43, 4.88, 9.73], [3.85, 2.48, 9.78], [1.85, 3.39, 11.26], [0.47, 0.88, 11.12], [3.83, 4.3, 12.56], [3.35, 1.81, 12.56], [2.4, 3.29, 12.96], [0.01, 0.79, 12.88], [0.96, 2.27, 13.28], [1.44, 4.77, 13.28], [4.31, 0.69, 14.66], [2.88, 3.19, 14.66], [1.44, 1.61, 16.04], [0.96, 4.11, 16.04], [4.8, 0.59, 16.39], [2.4, 3.09, 16.39], [3.35, 4.57, 16.74], [3.84, 2.07, 16.74], [1.91, 2.99, 18.12], [0.48, 0.49, 18.12], [3.84, 3.91, 19.5], [3.35, 1.41, 19.5], [2.4, 2.89, 19.84], [4.8, 0.4, 19.84], [0.96, 1.88, 20.19], [1.44, 4.38, 20.19], [4.31, 0.3, 21.57], [2.88, 2.8, 21.57], [1.46, 1.21, 22.96], [0.97, 3.71, 22.96], [0.01, 0.2, 23.28], [2.41, 2.69, 23.33], [3.37, 4.18, 23.66], [3.86, 1.68, 23.66], [1.95, 2.59, 25.08], [0.52, 0.1, 25.0], [3.82, 3.58, 26.48], [3.36, 1.0, 26.47], [2.39, 2.51, 26.87], [0.03, 0.02, 26.69], [0.92, 1.47, 27.14], [1.37, 3.99, 27.16], [2.89, 2.41, 28.48], [2.71, 2.44, 52.49], [0.31, 4.92, 51.97], [2.7, 4.93, 49.79], [0.31, 2.43, 49.77], [2.71, 2.43, 49.9], [0.31, 4.93, 47.55], [2.71, 2.43, 46.94], [0.31, 4.93, 44.45], [2.71, 2.43, 43.84], [0.31, 2.43, 41.63], [2.71, 4.93, 41.63], [0.31, 4.93, 41.63], [2.71, 2.43, 39.43], [0.31, 4.93, 38.82], [2.71, 2.43, 36.33], [0.31, 4.93, 35.71], [2.7, 4.93, 33.52], [0.31, 2.43, 33.54], [2.7, 2.43, 33.53], [0.29, 4.93, 31.28], [2.72, 2.43, 30.83]], "largest_force_eV_per_A": 0.079}, "notes_on_the_results": {"warnings": ["AlF₃'s bare levels, and so the dipole, are those of its partly filled plane, and may be far from a real surface's. So may the line-up, where the crystals hardly bond."]}, "run_times": ["structure search with the learned potential PET-MAD and D3 (69 atoms): 187 s on 16 vCPUs (AMD EPYC).", "r²SCAN+rVV10 potentials and edges of a bulk crystal in our DFT code, 2 runs (7 to 8 atoms): 9 s each on 16 vCPUs (AMD EPYC, Intel Xeon).", "HSE06 band edges of a bulk crystal in our DFT code, 2 runs (7 to 8 atoms): 8 to 10 s each on 16 vCPUs (AMD EPYC, Intel Xeon).", "r²SCAN+rVV10 relaxation of a slab in our DFT code, 3 runs (21 to 69 atoms): 30 to 314 s each on 16 vCPUs (AMD EPYC, Intel Xeon).", "r²SCAN+rVV10 single point of a slab in our DFT code, 3 runs (21 to 69 atoms): 13 to 93 s each on 16 vCPUs (AMD EPYC, Intel Xeon)."]}